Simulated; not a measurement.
{"formula": "Mg2B25", "space_group": "P-4n2", "property": "pair of antisites", "of": {"defect": "B and Mg on each other's sites", "ends_as": "another defect, in which an exchanged atom lies far from the site that it was given", "charge": 0}, "method": {"name": "r²SCAN supercell, relaxed in a fixed cell", "program": "dft", "known_error": "It wasn't checked against measurement; in our tests larger cells changed it by up to 0.52 eV, and may change it by more where the two atoms aren't neighbours or leave their sites."}, "notes": ["Two nearby atoms of unlike elements, from among B and Mg, were exchanged in a ferromagnetic supercell of 108 atoms that repeats every 10.1 Å, and all atoms were relaxed in the fixed cell.", "An element's sites are numbered in the order in which the structure lists them."], "caution": "Some of these results are doubtful; see the notes after them.", "structure": {"cell": {"a": 9.063, "c": 5.051}, "sites": [["Mg", "2a", 0, 0, 0], ["Mg", "2c", 0, 0.5, 0.25], ["B", "2b", 0, 0, 0.5], ["B", "8i", 0.0773, 0.2407, 0.9149], ["B", "8i", 0.0807, 0.3264, 0.5983], ["B", "8i", 0.0921, 0.7694, 0.0878], ["B", "8i", 0.0997, 0.6921, 0.4154], ["B", "8i", 0.1211, 0.1343, 0.619], ["B", "8i", 0.2371, 0.2527, 0.4156]], "relaxed_in": "r²SCAN", "starting_structure": "a guess, made by putting other elements into another crystal's structure, and relaxing or resizing it with learned potentials"}, "values": {"energy_to_exchange_two_nearby_atoms_eV": 3.91}, "ground_state": {"method": "r²SCAN", "program": "dft", "energy_above_hull_meV_per_atom": 0, "magnetic_order": "ferromagnetic", "kind_of_order_is_decided_in_this_method": false}, "notes_on_the_results": {"notes": ["The cheapest pair that stays exchanged is B3–Mg2 (2.47 Å), whose exchange takes 3.91 eV.", "The exchanged Mg ends 1.2 Å and the exchanged B ends 1.1 Å from the site that it was given, so the energy is that of what the swap turns into, and not of a plain pair of antisites. The distances that shorten by 0.4 Å or more, to under 3.6 Å, are 1 B–B from 2.13 to 1.70 Å, 1 B–Mg from 3.47 to 2.33 Å, 1 B–B from 2.47 to 1.80 Å, 1 B–Mg from 3.44 to 2.44 Å, 1 B–B from 2.71 to 1.87 Å, 1 B–B from 2.98 to 1.92 Å and 15 more, which may include new bonds. In all, 1 B and 1 Mg move by 1.1 to 1.2 Å.", "It changes the crystal's net moment by −2.96 μB. The supercell loses most of its net moment, so a lone defect's effect on the moment may be very different.", "A learned potential (PET-OMat) gave DFT its first guesses, and found no other low minimum by pushing the atoms around this pair, leaving aside any in which it goes back. Also relaxed: B5–Mg2 (2.13 Å), 0.14 eV higher; B6–Mg2 (3.70 Å), 0.81 eV higher; B6–Mg1 (3.53 Å) from a pushed guess, 1.37 eV higher; B6–Mg1 (3.53 Å) from its first guess, 1.42 eV higher; B7–Mg1 (3.30 Å), 3.10 eV higher. Part of that comparison is only on the relaxation's coarser k-points. B4–Mg1 (2.29 Å), B6–Mg1 (2.53 Å) and B1–Mg1 (2.53 Å) don't count, since on relaxing one of the two atoms goes back to its own site. Further pairs were relaxed only with that potential, which puts B6–Mg2 (3.96 Å), B5–Mg1 (4.05 Å), B3–Mg1 (3.66 Å) and 13 more higher, though it can misrank them.", "The remaining notes are on the crystal's structure and ground state.", "The magnetic order is undecided, since a rougher run with opposed spins, which are slight within the atomic spheres, ended near or below parallel spins and wasn't followed up. DFT often gives a metal weak moments that the real one lacks, so this one's may not be real."]}, "run_times": {"this_property": ["The learned potential PET-OMat, relaxations of a supercell with an antisite pair, 2 runs (108 atoms): 2.7 min (18 defect positions) and 3.9 min (6 defect positions) on 16 vCPUs (AMD EPYC).", "r²SCAN relaxation in a fixed cell, 13 runs (108 atoms, 3×3×3 k-mesh, spin-polarised): from 2.0 min (6 steps) to 8.3 min (27 steps) on 16 vCPUs (AMD EPYC), summing to 49 min.", "r²SCAN single point, 6 runs (spin-polarised): from 18 s (54 atoms, 54 k-points) to 7.2 min (108 atoms, 192 k-points) on 16 vCPUs (AMD EPYC), summing to 27 min.", "Together these used 22 vCPU-hours.", "Its runs, timed or not, include those on the perfect crystal."]}}